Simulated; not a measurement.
{"formula": "Rb2GeTe3O12", "space_group": "R-3m", "property": "orbital make-up of the electronic states", "method": {"name": "r²SCAN, with Löwdin's projections of the states", "program": "our DFT code", "known_error": "In our tests on 61 crystals, our DFT code and VASP agreed within 0.05 eV on a centre and 1 point on a share nine times in ten, but another choice of orbitals often changes a share by 10 to 60% of itself, and typically moves a centre by 0.1 eV, or by 0.3 for an early metal's d and 0.7 for a metal's p."}, "notes": ["Our DFT code projects the states on free atoms' orbitals, made orthogonal by Löwdin's method, and our own script averages over energy, so counts and shares are approximate.", "A shell's centre is the mean energy of the middle 80% of its filled states, over all its element's atoms, and its marks are the means around their 10% and 90% points. Its count includes its share of the bonds, so a formally empty shell has one too.", "What a shell has below the lowest energy that is counted, as in the 2s bands of N, O and F, is left out, so its count can be short.", "Energies are from the valence-band top, and states are counted down to −12 eV, or −17 for Rb 4p, Ge 4s and Te 5s. A shell may have gaps between its marks, so its centre is a mean and needn't be a level. Weight in a distant band can pull a mark far out, and the centre too.", "The shares of the highest filled and the lowest empty state are means over any states that are degenerate with them. Those within 0.3 eV can differ, since a flatter band nearby can outweigh that state.", "The rest of the states lies in shells that aren't named, such as most elements' outer s, or in no orbital, as between the atoms. Most metals' empty p shells aren't projected on, so their neighbours' counts and shares take in part of that weight.", "These states are calculated without spin–orbit coupling, which would split Rb 4p and Te 5p.", "The remaining notes are on the crystal's structure and ground state.", "The gap in r²SCAN is typically 20 to 30% too narrow, by our tests."], "values": {"filled_shells": {"Rb 4p": {"electrons_per_atom": 6.0, "centre_eV": -8.33, "lower_mark_eV": -8.4, "upper_mark_eV": -8.2}, "Ge 4s": {"electrons_per_atom": 0.5, "centre_eV": -8.11, "lower_mark_eV": -10.7, "upper_mark_eV": -4.6}, "Ge 4p": {"electrons_per_atom": 1.0, "centre_eV": -5.09, "lower_mark_eV": -9.0, "upper_mark_eV": -2.6}, "Te 5s": {"electrons_per_atom": 0.7, "centre_eV": -10.07, "lower_mark_eV": -11.3, "upper_mark_eV": -5.9}, "Te 5p": {"electrons_per_atom": 1.3, "centre_eV": -5.92, "lower_mark_eV": -8.7, "upper_mark_eV": -3.2}, "O 2p": {"electrons_per_atom": 5.0, "centre_eV": -2.53, "lower_mark_eV": -6.8, "upper_mark_eV": -0.6}}, "shares_within_0.3_eV_of_the_valence_band_top_percent": {"O 2p": 98, "Te 5p": 1, "the rest": 2}, "shares_within_0.3_eV_of_the_conduction_band_bottom_percent": {"O 2p": 35, "Te 5s": 33, "Ge 4s": 7, "the rest": 24}, "shares_of_the_highest_filled_state_percent": {"O 2p": 98, "the rest": 1}, "shares_of_the_lowest_empty_state_percent": {"Te 5s": 33, "O 2p": 33, "Ge 4s": 8, "the rest": 26}}, "structure": {"cell": {"a": 7.159, "c": 16.911}, "sites": [["Rb", "6c", 0, 0, 0.369], ["Ge", "3a", 0, 0, 0], ["Te", "9d", 0.5, 0, 0.5], ["O", "18h", 0.1283, 0.8717, 0.9405], ["O", "18h", 0.1313, 0.8687, 0.1947]], "relaxed_in": "r²SCAN", "starting_structure": "a guess, made by putting other elements into another crystal's structure, and relaxing or resizing it with learned potentials"}, "ground_state": {"method": "r²SCAN", "program": "our DFT code", "energy_above_hull_meV_per_atom": 0, "magnetic_order": "none"}, "notes_on_the_results": {"notes": ["The highest energy at which Rb 4p holds most of the states is −8.21 eV, with no empty range between that and the next filled states."]}, "run_times": {"this_property": ["Our DFT code, r²SCAN single point with density of states (18 atoms, 5×5×5 k-mesh, 10×10×10 k-mesh for the density of states): 29 s on 16 vCPUs (Intel Xeon)."]}}